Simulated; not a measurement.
{"film": "amorphous In–Ga–Zn oxide (In:Ga:Zn = 2:1:1)", "defect": "an oxygen vacancy", "series": "Oxygen vacancies in amorphous In–Ga–Zn oxide (In:Ga:Zn = 2:1:1), from site to site", "method": "Plane-wave PAW DFT in our DFT code, at the one k-point (¼, ¼, ¼) and at the film's own fixed lattice. r²SCAN found the structures, with the middle of a smooth cutoff at 330 eV in the searches and then at 540 eV. HSE06, DD-PBE0 and HISS are single points at those structures, at 510 eV. DD-PBE0 has 1/ε∞ = 0.267 of exact exchange, by the film's calculated ε∞, and HISS is a double range-separated hybrid. An even number of electrons was relaxed without spin, and then tested for a lower magnetic state in r²SCAN, but in the hybrids only at saddles with a narrow gap. \"HSE06, relaxed\" is no single point, but has each structure converged again in HSE06. At each charge DFT relaxed starting structures about the site, and for a full shell that stayed there a learned potential proposed more. The lowest form at the site was taken, which needn't be the lowest in the cell. Where hops were searched, it then settled, step by step, into any lower minimum that it reaches with its electrons kept, either over less than 0.2 eV or, if that minimum is no hop away, by a way no higher than its lowest hop. Values are for the settled form unless they say otherwise. A vacancy lies at that O site of the perfect film which is left over when all O are matched to those by the least movement, so it can move while trapped electrons stay on some of the same metals. An ionised one often settles at another site, and its main level then includes that move. Annealing, which wasn't done, would let an ionised one find lower sites and the glass close up further about it, and so raise its levels. A hop moves an O or H by over 1.5 Å to another site, or changes what an H is bonded to. It keeps any trapped electrons at every minimum and saddle on its way, and in r²SCAN has a barrier back of at least 0.15 eV. Its barrier is r²SCAN's highest saddle over the start, with no zero-point energy or correction for images. Where it has several, those within 0.1 eV of that one were tested too, and some lower ones, as where its prefactor is large. Its rate adds the waiting time over any of them that lengthens the wait by a quarter or more in some method. An untested one may still be the slowest. A rate is along that one way, and counts no time in any minimum but the start. A hop's end may fall further. A single hop may be undone, so these aren't the activation energies of diffusion. Climbing-image nudged elastic bands (NEBs) ran towards the likeliest neighbouring minima. A saddle was sought at each hump, and any that converged was relaxed down both sides, until saddles, or NEBs with no hump, joined the two ends, or a few rounds had run. The lowest hops found are given, with each sort of end in turn. Rates are from harmonic transition-state theory with quantum modes and no thermal expansion, times Skodje and Truhlar's tunnelling factor for a parabolic barrier. A prefactor is one saddle's rate divided by exp(−barrier/kT), so it includes the zero-point energy, which the barrier leaves out. Every method's rate has r²SCAN's prefactor, in which any other mode within 15 cm⁻¹ of zero counts as 15. The modes are the whole cell's, at the lower cutoff. Structures and charges are r²SCAN's. In, Ga and Zn count as bonded to O within 2.65, 2.35 and 2.5 Å, and to H within 2.45, 2.2 and 2.25. A bond to O is broken or made if it passes that by 0.15 Å on both sides. Coordinates are in Å from the O, the vacant site, the H or the middle of two H.", "film's_making": "The film is modelled by 8 cubic, periodic and stoichiometric cells of 171 atoms, with no surface and no hydrogen of their own. A learned potential cooled each from a melt, at 10 K/ps from 1,900 to 700 K, at no pressure. r²SCAN relaxed the cells to zero pressure, though a cube keeps a shear stress of about 1 GPa, and aged them: it put a vacancy (neutral, and +2) or a proton at each O, or a hydride beside each metal atom, relaxed, undid that and relaxed again, and kept any form that was over 0.04 eV lower with no O–O or metal–metal bond. A wider search can still find lower ones. A sputtered or ALD film isn't made so, and its structure may differ.", "known_errors": "At 34 sites r²SCAN's search was repeated with twice the effort and another seed. Of their 50 lowest barriers, 37 stayed within 0.05 eV. The rest moved by a median of 24%, and three several-fold, mostly as the defect began in another form. At the full cutoff and with opposite finite differences, 12 hops' r²SCAN prefactors moved by 0.08 of a decade (root mean square; 20%), but the harmonic approximation itself wasn't tested. Converged again in cells eight times as large, in r²SCAN at the lower cutoff, 61 barriers moved by 0.10 eV (root mean square; 12% of their mean), and most where the defect rearranges the film widely. Nine more had saddles whose filled level lay over r²SCAN's conduction edge or within 0.3 eV of it, and at least four of those ionised. Even with their electrons kept at the defect, the nine fell by 25% on average (17% in HSE06 at those structures), and two by over 75%. At the same structures, 31 r²SCAN barriers differed in VASP by 0.05 eV (root mean square; 6%). Against the RPA at the same structures, 36 barriers of defects with H were on average 12% lower in r²SCAN, and 7 to 8% in HSE06 and DD-PBE0, while HISS's scattered by 12%. For 24 of bare vacancies, the root mean square difference was 5% in HSE06 and DD-PBE0, 10% in r²SCAN and 14% in HISS. ", "lab_check": "We found no measured barrier or rate that is known to be this defect's, so these values are unchecked. Models of films' anneals and transistors' drift that were built on like calculations have missed their tests against measurements.", "cell": {"atoms": "In36 Ga18 Zn18 O99", "side_Å": 13.0, "film's_density_g/cm³": 6.1}, "site": "cell 6, site 99 (In2Ga), an O that was chosen at random, apart from its cell's others", "charges": [{"charge": "+2", "start": {"vacant_O_site_in_the_perfect_film": {"its_metals_(and_how_many_O_each_has)": "Ga at 1.87 Å (4 O), In at 2.05 Å (5 O), In at 2.14 Å (6 O)", "Bader_charge_e": -1.28, "electron's_potential_energy_over_the_mean_at_O_eV": -0.15}}, "search": "13 relaxations at neighbouring places, 25 NEBs and 16 saddles", "hops": [{"hop": "the vacancy moves", "saddles_on_the_way": 1, "film's_change": {"furthest_move": "O by 3.50 Å", "move_over_0.5_Å": "9 O, 2 In, 3 Zn and 1 Ga", "bonds_broken": "5 In–O, 4 Ga–O and 5 Zn–O", "bonds_made": "4 In–O, 3 Ga–O and 4 Zn–O"}, "saddle": {"its_unstable_mode_moves_most": "O", "moving_O's_metals": "Ga at 1.81 Å (4 O), In at 1.97 Å (4 O)", "atoms_within_3.5_Å_of_the_moving_O_xyz": "O 0.00 0.00 0.00; Ga -0.32 -1.70 -0.53; In 0.02 1.92 -0.44; O -1.49 -1.05 -1.94; O 1.60 1.97 0.93; O -0.20 0.17 2.90; O 1.61 -2.11 1.28; Ga 2.90 0.63 0.34; O -1.11 -2.65 0.83; O 0.64 2.00 -2.45; In 0.01 -1.95 2.57; O 0.89 -2.74 -1.47; O 3.25 -0.85 -0.69; In -0.40 0.35 -3.44", "imaginary_wavenumber_cm⁻¹": 107}, "end": {"metals_about_the_emptied_site": "In3"}, "end_over_the_start_eV": {"r²SCAN": -2.16, "HSE06": -2.45, "DD-PBE0": -2.48, "HISS": -2.83, "HSE06, relaxed": -2.41}, "barrier's_range_across_methods": {"eV": 0.16, "percent_of_their_mean": 14}, "zero-point_change_eV": 0.06, "rates": {"100 °C": {"prefactor_THz": 0.18, "log10_of_the_rate_per_second": {"r²SCAN": -5.3, "HSE06": -4.8, "DD-PBE0": -4.8, "HISS": -3.1, "HSE06, relaxed": -4.7}, "range_in_decades": 2.2}, "250 °C": {"prefactor_THz": 0.25, "log10_of_the_rate_per_second": {"r²SCAN": -0.4, "HSE06": -0.1, "DD-PBE0": 0.0, "HISS": 1.1, "HSE06, relaxed": 0.0}, "range_in_decades": 1.6}, "400 °C": {"prefactor_THz": 0.3, "log10_of_the_rate_per_second": {"r²SCAN": 2.3, "HSE06": 2.6, "DD-PBE0": 2.6, "HISS": 3.5, "HSE06, relaxed": 2.6}, "range_in_decades": 1.2}}}, {"hop": "the vacancy moves", "saddles_on_the_way": 1, "film's_change": {"furthest_move": "O by 3.54 Å", "move_over_0.5_Å": "5 O, 1 In, 4 Zn and 1 Ga", "bonds_broken": "2 In–O, 1 Ga–O and 7 Zn–O", "bonds_made": "3 In–O, 1 Ga–O and 5 Zn–O"}, "saddle": {"its_unstable_mode_moves_most": "O", "moving_O's_metals": "Zn at 1.93 Å (4 O), In at 1.99 Å (4 O)", "atoms_within_3.5_Å_of_the_moving_O_xyz": "O 0.00 0.00 0.00; Zn -0.61 1.69 0.70; In 1.20 -1.58 0.22; O -2.29 1.16 -0.34; Ga -2.71 -0.45 0.27; In 1.40 0.62 -2.48; O 1.71 -1.46 -1.86; O -0.58 1.83 2.65; O 2.60 -1.21 1.65; O -1.20 -2.09 -2.46; O -0.48 0.77 -3.36", "imaginary_wavenumber_cm⁻¹": 189}, "end": {"metals_about_the_emptied_site": "In3Zn"}, "end_over_the_start_eV": {"r²SCAN": -0.64, "HSE06": -0.82, "DD-PBE0": -0.83, "HISS": -0.99, "HSE06, relaxed": -0.8}, "barrier_eV": {"r²SCAN": 1.55, "HSE06": 1.52, "DD-PBE0": 1.53, "HISS": 1.5, "HSE06, relaxed": 1.53}, "barrier's_range_across_methods": {"eV": 0.05, "percent_of_their_mean": 3}, "zero-point_change_eV": 0.05, "rates": {"100 °C": {"prefactor_THz": 0.042, "log10_of_the_rate_per_second": {"r²SCAN": -10.3, "HSE06": -9.9, "DD-PBE0": -10.0, "HISS": -9.6, "HSE06, relaxed": -10.1}, "range_in_decades": 0.7}, "250 °C": {"prefactor_THz": 0.054, "log10_of_the_rate_per_second": {"r²SCAN": -4.2, "HSE06": -3.9, "DD-PBE0": -4.0, "HISS": -3.7, "HSE06, relaxed": -4.0}, "range_in_decades": 0.5}, "400 °C": {"prefactor_THz": 0.06, "log10_of_the_rate_per_second": {"r²SCAN": -0.8, "HSE06": -0.6, "DD-PBE0": -0.6, "HISS": -0.4, "HSE06, relaxed": -0.7}, "range_in_decades": 0.4}}}, {"hop": "the vacancy moves", "saddles_on_the_way": 3, "at_the_highest": "a rearrangement on the way", "film's_change": {"furthest_move": "O by 3.70 Å", "move_over_0.5_Å": "6 O, 2 In, 1 Ga and 5 Zn", "bonds_broken": "2 In–O, 2 Ga–O and 7 Zn–O", "bonds_made": "4 In–O, 2 Ga–O and 4 Zn–O"}, "saddle": {"its_unstable_mode_moves_most": "O", "moving_O's_metals": "Zn at 1.94 Å (4 O), In at 1.98 Å (5 O)", "imaginary_wavenumber_cm⁻¹": 127}, "end": {"metals_about_the_emptied_site": "InZn3"}, "end_over_the_start_eV": {"r²SCAN": -1.42, "HSE06": -1.56, "DD-PBE0": -1.58, "HISS": -1.75, "HSE06, relaxed": -1.56}, "barrier_eV": {"r²SCAN": 1.55, "HSE06": 1.59, "DD-PBE0": 1.61, "HISS": 1.66, "HSE06, relaxed": 1.45}, "barrier's_range_across_methods": {"eV": 0.21, "percent_of_their_mean": 13}, "zero-point_change_eV": 0.01, "rates": {"100 °C": {"prefactor_THz": 1.3, "log10_of_the_rate_per_second": {"r²SCAN": -8.8, "HSE06": -9.3, "DD-PBE0": -9.6, "HISS": -10.3, "HSE06, relaxed": -7.5}, "range_in_decades": 2.8}, "250 °C": {"prefactor_THz": 1.5, "log10_of_the_rate_per_second": {"r²SCAN": -2.8, "HSE06": -3.1, "DD-PBE0": -3.3, "HISS": -3.8, "HSE06, relaxed": -1.8}, "range_in_decades": 2.0}, "400 °C": {"prefactor_THz": 1.6, "log10_of_the_rate_per_second": {"r²SCAN": 0.6, "HSE06": 0.3, "DD-PBE0": 0.2, "HISS": -0.2, "HSE06, relaxed": 1.3}, "range_in_decades": 1.6}}}]}, {"charge": "0", "start": {"vacant_O_site_in_the_perfect_film": {"its_metals_(and_how_many_O_each_has)": "Ga at 1.87 Å (4 O), In at 2.05 Å (5 O), In at 2.14 Å (6 O)", "Bader_charge_e": -1.28, "electron's_potential_energy_over_the_mean_at_O_eV": -0.15}, "trapped_electrons": {"of_the_highest_filled_level": "In with 4 O has 19% (and gains 0.69 e), Ga with 3 O has 12% (and gains 0.47 e)", "closest_of_those_metals": "In–Ga at 2.89 Å, against 3.50 in the perfect film"}}, "search": "14 relaxations at neighbouring places, 22 NEBs and 23 saddles", "ionising": "It can give electrons to the conduction band. In r²SCAN the lowest such way found has its top 1.11 eV over the start. That is only an upper bound, and has no rate, since the band lies well over its true edge at this k-point. That way is lower than any hop that was found at this charge, so in r²SCAN it would probably ionise first.", "hops": [{"hop": "the vacancy moves", "saddles_on_the_way": 2, "film's_change": {"furthest_move": "O by 3.38 Å", "move_over_0.5_Å": "2 O, 2 Zn and 1 In", "bonds_broken": "2 In–O, 1 Ga–O and 1 Zn–O", "bonds_made": "2 In–O, 1 Ga–O and 2 Zn–O"}, "saddle": {"its_unstable_mode_moves_most": "O", "moving_O's_metals": "Ga at 2.14 Å (4 O), In at 2.15 Å (6 O), In at 2.55 Å (4 O)", "atoms_within_3.5_Å_of_the_moving_O_xyz": "O 0.00 0.00 0.00; Ga -0.53 1.94 -0.74; In -0.46 -0.61 -2.01; In 2.27 0.91 -0.72; In -1.02 -2.18 1.32; O -1.66 1.15 -2.02; O -1.30 2.54 0.80; O -1.96 -1.97 -1.37; In -1.78 1.27 2.40; O 0.23 0.94 3.16; O 1.49 -1.50 -2.56; O 2.74 -0.51 2.09", "imaginary_wavenumber_cm⁻¹": 253}, "end": {"trapped_electrons": {"of_the_highest_filled_level": "In with 4 O has 24% (and gains 0.70 e), In with 5 O has 15% (and gains 0.45 e)", "closest_of_those_metals": "In–In at 3.05 Å, against 3.80 in the perfect film"}, "metals_about_the_emptied_site": "In2Ga"}, "end_over_the_start_eV": {"r²SCAN": -0.2, "HSE06": -0.18, "DD-PBE0": -0.18, "HISS": -0.15, "HSE06, relaxed": -0.17}, "barrier_eV": {"r²SCAN": 2.11, "HSE06": 2.41, "DD-PBE0": 2.5, "HISS": 2.98}, "barrier's_range_across_methods": {"eV": 0.87, "percent_of_their_mean": 35}, "zero-point_change_eV": -0.12, "rates": {"100 °C": {"prefactor_THz": 15000.0, "log10_of_the_rate_per_second": {"r²SCAN": -12.3, "HSE06": -16.4, "DD-PBE0": -17.6, "HISS": -24.0}, "range_in_decades": 11.7}, "250 °C": {"prefactor_THz": 10000.0, "log10_of_the_rate_per_second": {"r²SCAN": -4.3, "HSE06": -7.2, "DD-PBE0": -8.1, "HISS": -12.7}, "range_in_decades": 8.4}, "400 °C": {"prefactor_THz": 8400.0, "log10_of_the_rate_per_second": {"r²SCAN": 0.1, "HSE06": -2.1, "DD-PBE0": -2.8, "HISS": -6.4}, "range_in_decades": 6.5}}, "notes": ["At the saddle, relaxing in HSE06 led to another structure, with a move of 0.6 Å, so that has no value.", "Its prefactor is unusually large, as the modes are much softer at the saddle. The harmonic rate may be too high, or another of its saddles may limit it."]}], "notes": ["Its first way out only rearranged the O about it, while its electrons stayed on the same two metals. The search went on past such minima, and counted them as its own site."]}], "note_on_the_runs": "A run of rough relaxations has up to four, with the time of all and the steps of the longest.", "run_times": ["rough r²SCAN relaxations of a search, in our DFT code, 8 runs (170 atoms): 91 to 638 s each on 8 vCPUs (AMD EPYC).", "rough r²SCAN bands, with their saddles and descents, in our DFT code, 25 runs (170 atoms): 206 to 2,719 s each on 8 vCPUs (AMD EPYC).", "r²SCAN saddle search and single point, in our DFT code, 5 runs (170 atoms): 224 to 498 s each on 8 vCPUs (AMD EPYC, Intel Xeon).", "single points in HSE06, DD-PBE0, HISS, with the search for lower states, in our DFT code, 6 runs (170 atoms): 38 to 55 s each on one H200.", "HSE06 saddle search and single point, in our DFT code, 2 runs (170 atoms): 63 to 72 s each on one H100.", "r²SCAN relaxation and single point, in our DFT code, 4 runs (170 atoms): 207 to 871 s each on 8 vCPUs (AMD EPYC, Intel Xeon).", "HSE06 relaxation and single point, in our DFT code, 3 runs (170 atoms): 25 to 28 s each on one H200.", "the whole cell's rough r²SCAN force constants, by finite differences, in our DFT code, 4 runs (170 atoms): 165 to 215 s each on one H200.", "HSE06 saddle search and single point, in our DFT code, 2 runs (170 atoms): 36 to 61 s each on one H200.", "rough r²SCAN bands, with their saddles and descents, in our DFT code, 20 runs (170 atoms): 456 to 4,067 s each on 4 vCPUs (AMD EPYC, Intel Xeon).", "rough r²SCAN bands, with their saddles and descents, in our DFT code, 2 runs (170 atoms): 11 to 28 s each on one H100.", "single points in HSE06, DD-PBE0, HISS, with the search for lower states, in our DFT code, 2 runs (170 atoms): 43 to 122 s each on one H100.", "HSE06 relaxation and single point, in our DFT code (170 atoms): 28 s on one H100.", "the whole cell's rough r²SCAN force constants, by finite differences, in our DFT code, 2 runs (170 atoms): 191 to 221 s each on one H100."]}